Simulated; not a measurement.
{"material": "Pm-3m ScPd₃(111) on R-3m Cs₂O(0001)", "family": "metals on semiconductors and insulators", "design": {"substrate": "Cs2O", "film": "ScPd3", "fit": 1}, "method": "One abrupt interface between two stoichiometric slabs in vacuum, at 0 K, with the film strained to the substrate. Indices are on the axes of each space group's standard setting. Each crystal was relaxed beforehand in r²SCAN+rVV10 in VASP. The learned potential PET-MAD ranked its faces and endings, and with D3 chose the arrangement, and but for magnetic metals and some other magnets set the film's thinning and inner displacements and each slab's far face, which DFT holds as they are. r²SCAN+rVV10 in our DFT code (PAW, 480 eV, dipole correction) relaxed up to 6 Å on each side of the interface, and the same atoms of each slab alone, for up to three pairs of endings. The values are those of the pair with the highest work of separation less the cost of its two cuts, which is the potential's less what the bare slabs gain in DFT. Band edges are those of the unstrained bulk crystals in HSE06, plus any spin–orbit shift from r²SCAN in VASP, lined up by the atoms' potentials in each slab's middle, and followed to the interface along any field there.", "check_against_measurements": {"summary": "The barriers were compared with published measurements on 249 pairs, whatever face was measured and with a pair's two barriers related by its measured gap, and were 0.45 eV off for electrons and 0.53 for holes (root mean square), with the largest misses on wide gaps. Their differences between two substrates under one metal beat predicting none, though for electrons only narrowly without the gaps of over 5 eV, but those between two metals on one substrate didn't: they were 0.44 eV off against 0.38, though 70% of those measured at 0.2 eV or more had the right sign. The works were compared with those of 62 pairs, mostly from liquid drops on ceramics or glass and then raised by 28% (the median by which the solid metals' calculated surface energies exceed their liquids' measured surface tensions), and were 0.76 J/m² too high on average, most of all on nitrides, SiC and diamond, and their differences were worse than predicting none (1.04 against 0.54 J/m²). The dipole is unchecked. Where two metals' barriers were calculated to differ by 0.65 eV or more, the measured difference was typically a third of that, so a ranking of metals is the calculation's, and may not hold in real contacts. The 25 electron barriers that were calculated at 0.6 eV or less, with 1.5 eV or more for holes, were 0.5 eV too low on average. About a fifth of the library was added after this comparison: most of its magnets, ordered alloys and semimetals, every crystal of over 24 atoms, and those with Pr, Nd or a noble gas. Eleven electron barriers with those metals, seven of them Cr's, were then 0.77 eV off, or 0.43 without Cr on BN, which was 2.2 eV too low. Three more were stopped unfinished.", "properties": {"electron barrier": {"bar": "missed, with an error in a change of substrate of 0.63 eV, against a bar of 0.40 and 1.31 for predicting no change", "least_change_taken_as_resolved": "0.65 eV"}, "hole barrier": {"bar": "missed, with an error in a change of substrate of 0.80 eV, against a bar of 0.40 and 1.71 for predicting no change", "least_change_taken_as_resolved": "0.8 eV"}}, "failed": {"a barrier's change between two metals on one substrate": "an error of 0.44 eV, against a bar of 0.40 and 0.38 for predicting no change", "work of separation": "an error in a change of 1.04 J/m², against a bar of 0.45 and 0.54 for predicting no change"}}, "known_limit": "Against measurements of liquid metals on crystals with a gap, this method's works of separation did worse than predicting no change. They are those of ideal, clean faces, and can be many times the measured ones, above all on diamond, SiC and nitrides. Our DFT code often warns that a k-mesh, which is shifted off Γ, lacks the crystal's symmetry. For 107 bulk crystals with that warning, the HSE06 gaps were within 0.1 eV of VASP's. Its effect on the slabs is untested.", "warnings": ["Nothing tests how far the two crystals would react in time, or whether this interface could be grown. Other faces, endings or oxygen contents can give very different values."], "caution": "Some of these results are doubtful; see the notes after them.", "substrate": {"formula": "Cs2O", "space_group": "R-3m", "lattice_lengths_A": [4.155, 4.155, 19.272], "face": "(0001)", "cells_in_the_ending": 1, "outer_planes_before_relaxing": "Cs, O at 1.5 Å", "on_the_relaxed_bare_face": "each element's outermost atom lies at a depth of 0.0 Å for Cs and 1.5 Å for O", "hse06_gap_eV": 2.27, "r2scan_rvv10_gap_without_spin_orbit_coupling_eV": 1.58, "spin_orbit_coupling_included": true, "bare_ionisation_energy_eV": 2.23, "bare_electron_affinity_eV": -0.04}, "film": {"formula": "ScPd3", "space_group": "Pm-3m", "lattice_lengths_A": [3.966, 3.966, 3.966], "face": "(111)", "cells_in_the_ending": 1, "outer_planes_before_relaxing": "ScPd₃, ScPd₃ at 2.3 Å", "on_the_relaxed_bare_face": "each element's outermost atom lies at a depth of 0.0 Å for Pd and 0.1 Å for Sc", "note": "The lattice lengths are the unstrained crystal's, and the bare levels the strained film's.", "bare_work_function_eV": 4.55}, "fit": "4 cells of ScPd₃(111) on 7 of Cs₂O(0001), with [01-1] along [41-50], in 104.6 Å² and 159 atoms; the film is strained by −2.0% and −2.0% in the plane and +1.6% along its normal", "values": {"electron_barrier_eV": 1.66, "hole_barrier_eV": 0.6, "work_of_separation_J_per_m2": 0.64, "shortest_distance_across_A": 3.39, "interface_dipole_eV": 2.92}, "standard_errors": {"electron_barrier_eV": 0.2, "hole_barrier_eV": 0.2, "interface_dipole_eV": 0.2}, "definitions": {"electron_barrier_eV": "The substrate's conduction edge less the Fermi level.", "hole_barrier_eV": "The Fermi level less the substrate's valence edge.", "work_of_separation_J_per_m2": "The energy to part the interface into two relaxed slabs, with the film still strained.", "shortest_distance_across_A": "The shortest distance between an atom of the substrate and one of the film.", "interface_dipole_eV": "How far joining raises the film's levels against the substrate's, from where a common vacuum level puts them.", "standard_errors": "Rough allowances for tied endings, a field in a slab, charge in r²SCAN's bands or a semimetal's gap on the k-mesh. They aren't statistical, and leave out the method's own error."}, "search": ["the learned potential PET-MAD, with D3's dispersion, relaxed 32 placings, and has a work of separation of 0.69 J/m² for this one", "Cs₂O ends, before relaxing and in one cell of its face, in Cs, O at 1.5 Å", "ScPd₃ ends, before relaxing and in one cell of its face, in ScPd₃, ScPd₃ at 2.3 Å"], "other_endings": [], "bonding": "shortest distance across 3.39 Å (Pd–Cs, the film's atom first); contacts within 1.17 times their covalent radii and 0.7 Å of both atoms' shortest: Pd–Cs 17.2 per nm² at 3.39–4.26 Å, Sc–Cs 3.8 per nm² at 3.64–4.12 Å", "structure": {"cell_A": [[-2.077, 10.794, 0.0], [-8.309, -7.196, 0.0], [0.0, 0.0, 44.8]], "symbols": "Cs O Cs Cs O Cs Cs O Cs Cs O Cs Cs O Cs Cs O Cs Cs O Cs Cs O Cs Cs O Cs Cs O Cs Cs O Cs Cs O Cs Cs O Cs Cs O Cs Cs O Cs Cs O Cs Cs O Cs Cs O Cs Cs O Cs Cs O Cs Cs O Cs Sc Pd Pd Pd Sc Pd Pd Pd Sc Pd Pd Pd Sc Pd Pd Pd Sc Pd Pd Pd Sc Pd Pd Pd Sc Pd Pd Pd Sc Pd Pd Pd Sc Pd Pd Pd Sc Pd Pd Pd Sc Pd Pd Pd Sc Pd Pd Pd Sc Pd Pd Pd Sc Pd Pd Pd Sc Pd Pd Pd Sc Pd Pd Pd Sc Pd Pd Pd Sc Pd Pd Pd Sc Pd Pd Pd Sc Pd Pd Pd Sc Pd Pd Pd Sc Pd Pd Pd Sc Pd Pd Pd Sc Pd Pd Pd", "substrate_atoms": 63, "positions_from_the_learned_potential_A": [[-4.15, 0.0, 7.13], [-6.23, -1.18, 8.68], [-4.15, -2.4, 10.15], [-6.23, -1.2, 13.47], [-4.15, -2.4, 14.98], [-6.23, -3.6, 16.5], [-4.18, -2.37, 19.66], [-6.28, -3.6, 21.01], [-6.24, -1.2, 22.74], [-6.23, 3.6, 7.13], [-8.31, 2.41, 8.68], [-6.22, 1.2, 10.15], [-8.31, 2.4, 13.47], [-6.23, 1.2, 14.98], [-8.31, 0.0, 16.5], [-6.26, 1.19, 19.68], [-8.32, 0.01, 21.12], [-8.28, 2.46, 22.73], [-2.07, 3.6, 7.13], [-4.16, 2.41, 8.68], [-2.07, 1.2, 10.15], [-4.15, 2.4, 13.47], [-2.08, 1.2, 14.98], [-4.15, 0.0, 16.5], [-2.08, 1.21, 19.64], [-4.15, 0.05, 21.04], [-4.14, 2.35, 22.7], [-4.15, 7.2, 7.13], [-6.23, 6.01, 8.68], [-4.15, 4.8, 10.15], [-6.23, 6.0, 13.47], [-4.15, 4.8, 14.98], [-6.23, 3.6, 16.5], [-4.14, 4.78, 19.66], [-6.24, 3.59, 21.02], [-6.24, 6.02, 22.65], [-6.23, -3.6, 7.13], [-8.31, -4.78, 8.68], [-8.3, 4.8, 10.15], [-8.31, -4.8, 13.47], [-8.31, 4.8, 14.98], [-10.39, 3.6, 16.5], [-8.32, 4.79, 19.65], [-0.02, 0.01, 21.03], [-8.32, -4.77, 22.69], [-8.3, 0.0, 7.13], [-2.08, 6.01, 8.68], [-8.3, -2.4, 10.15], [-2.08, 6.0, 13.47], [-8.31, -2.4, 14.98], [-2.08, 3.6, 16.5], [-8.31, -2.37, 19.67], [-2.04, 3.6, 21.04], [-2.11, 6.0, 22.71], [-10.38, 3.6, 7.13], [-2.08, -1.18, 8.68], [-2.07, 8.4, 10.15], [-2.08, -1.2, 13.47], [-2.08, 8.4, 14.98], [-4.15, 7.2, 16.5], [-2.03, 8.39, 19.67], [-4.17, 7.23, 20.96], [-2.03, -1.2, 22.67], [-3.66, 6.96, 37.63], [-6.24, -4.73, 37.67], [-5.75, 5.17, 37.67], [-4.19, -2.95, 37.66], [-6.78, 6.36, 35.4], [-2.1, 7.26, 35.38], [-4.7, 8.16, 35.38], [-4.18, 5.46, 35.38], [-8.85, 0.36, 33.07], [-5.22, 6.66, 33.07], [-2.62, 5.76, 33.07], [-7.29, 4.86, 33.07], [-3.66, 6.96, 30.74], [-6.26, -4.73, 30.74], [-5.74, 5.16, 30.74], [-4.18, -2.93, 30.74], [-6.78, 6.36, 28.38], [-2.11, 7.26, 28.44], [-4.7, 8.16, 28.44], [-4.18, 5.47, 28.45], [-4.71, 3.96, 26.23], [-5.22, 6.67, 26.12], [-5.73, -3.24, 26.1], [-3.13, 8.46, 26.1], [-6.78, -2.03, 37.63], [-3.13, 4.26, 37.67], [-8.86, -3.82, 37.67], [-9.38, -1.15, 37.66], [-1.58, 4.56, 35.4], [-5.22, -1.74, 35.38], [-7.82, -0.84, 35.38], [-7.3, -3.53, 35.38], [-3.66, -1.44, 33.07], [-8.33, -2.34, 33.07], [-5.74, -3.23, 33.07], [-2.1, 3.06, 33.07], [-6.77, -2.04, 30.74], [-3.14, 4.26, 30.74], [-8.85, -3.83, 30.74], [-9.37, -1.14, 30.74], [-1.58, 4.55, 28.38], [-5.22, -1.74, 28.45], [-7.82, -0.84, 28.44], [-7.29, -3.53, 28.44], [-7.82, -5.03, 26.23], [-8.34, -2.33, 26.09], [-2.63, 5.75, 26.13], [-6.26, -0.52, 26.13], [-2.63, 1.56, 37.63], [-7.28, 0.66, 37.67], [-4.71, -0.23, 37.67], [-5.23, 2.45, 37.66], [-5.74, 0.96, 35.4], [-1.06, 1.86, 35.38], [-3.66, 2.76, 35.38], [-3.14, 0.06, 35.38], [-7.81, -5.03, 33.07], [-4.18, 1.26, 33.07], [-1.58, 0.36, 33.07], [-6.26, -0.54, 33.07], [-2.62, 1.56, 30.74], [-7.29, 0.66, 30.74], [-4.7, -0.24, 30.74], [-5.22, 2.46, 30.74], [-5.74, 0.97, 28.39], [-1.07, 1.86, 28.44], [-3.66, 2.76, 28.44], [-3.14, 0.07, 28.44], [-3.66, -1.43, 26.23], [-4.18, 1.26, 26.12], [-6.76, 2.16, 26.12], [-2.1, 3.07, 26.09], [-7.82, 3.36, 37.63], [-2.09, -1.13, 37.67], [-9.9, 1.57, 37.67], [-8.34, -6.55, 37.66], [-2.62, 9.96, 35.4], [-6.26, 3.66, 35.38], [-8.86, 4.56, 35.38], [-8.34, 1.86, 35.38], [-4.7, 3.96, 33.07], [-9.37, 3.06, 33.07], [-6.77, 2.16, 33.07], [-3.14, 8.46, 33.07], [-7.81, 3.36, 30.74], [-2.1, -1.14, 30.74], [-9.89, 1.56, 30.74], [-8.33, -6.53, 30.74], [-2.62, 9.96, 28.38], [-6.26, 3.67, 28.44], [-8.85, 4.56, 28.44], [-8.34, 1.86, 28.44], [-8.85, 0.37, 26.23], [-9.38, 3.06, 26.12], [-1.57, 0.36, 26.1], [-7.3, 4.87, 26.1]], "relaxed_positions_A": [[-4.15, 0.0, 7.13], [-6.23, -1.18, 8.68], [-4.15, -2.4, 10.15], [-6.23, -1.2, 13.47], [-4.15, -2.4, 14.98], [-6.23, -3.6, 16.5], [-4.17, -2.38, 19.74], [-6.26, -3.6, 21.12], [-6.26, -1.22, 22.83], [-6.23, 3.6, 7.13], [-8.31, 2.41, 8.68], [-6.22, 1.2, 10.15], [-8.31, 2.4, 13.47], [-6.23, 1.2, 14.98], [-8.31, 0.0, 16.5], [-6.26, 1.19, 19.77], [-8.32, 0.02, 21.23], [-8.28, 2.49, 22.82], [-2.07, 3.6, 7.13], [-4.16, 2.41, 8.68], [-2.07, 1.2, 10.15], [-4.15, 2.4, 13.47], [-2.08, 1.2, 14.98], [-4.15, 0.0, 16.5], [-2.09, 1.19, 19.7], [-4.15, -0.0, 21.14], [-4.13, 2.33, 22.77], [-4.15, 7.2, 7.13], [-6.23, 6.01, 8.68], [-4.15, 4.8, 10.15], [-6.23, 6.0, 13.47], [-4.15, 4.8, 14.98], [-6.23, 3.6, 16.5], [-4.16, 4.79, 19.74], [-6.21, 3.6, 21.15], [-6.24, 6.04, 22.76], [-6.23, -3.6, 7.13], [-8.31, -4.78, 8.68], [-8.3, 4.8, 10.15], [-8.31, -4.8, 13.47], [-8.31, 4.8, 14.98], [-10.39, 3.6, 16.5], [-8.3, 4.8, 19.72], [-0.0, 0.03, 21.1], [-8.35, -4.77, 22.73], [-8.3, 0.0, 7.13], [-2.08, 6.01, 8.68], [-8.3, -2.4, 10.15], [-2.08, 6.0, 13.47], [-8.31, -2.4, 14.98], [-2.08, 3.6, 16.5], [-8.32, -2.35, 19.74], [-2.07, 3.59, 21.1], [-2.13, 5.98, 22.78], [-10.38, 3.6, 7.13], [-2.08, -1.18, 8.68], [-2.07, 8.4, 10.15], [-2.08, -1.2, 13.47], [-2.08, 8.4, 14.98], [-4.15, 7.2, 16.5], [-2.04, 8.4, 19.75], [-4.15, 7.22, 21.1], [-2.01, -1.19, 22.74], [-3.67, 6.95, 37.67], [-6.25, -4.74, 37.7], [-5.75, 5.16, 37.7], [-4.19, -2.96, 37.7], [-6.78, 6.35, 35.43], [-2.11, 7.25, 35.41], [-4.7, 8.15, 35.41], [-4.18, 5.45, 35.41], [-8.86, 0.36, 33.1], [-5.22, 6.65, 33.1], [-2.62, 5.75, 33.1], [-7.3, 4.85, 33.1], [-3.66, 6.95, 30.78], [-6.26, -4.74, 30.78], [-5.74, 5.15, 30.78], [-4.18, -2.94, 30.78], [-6.78, 6.36, 28.43], [-2.11, 7.26, 28.46], [-4.7, 8.15, 28.46], [-4.18, 5.46, 28.46], [-4.7, 3.97, 26.31], [-5.22, 6.67, 26.13], [-5.73, -3.23, 26.12], [-3.13, 8.46, 26.12], [-6.78, -2.04, 37.67], [-3.13, 4.26, 37.7], [-8.87, -3.83, 37.7], [-9.38, -1.16, 37.7], [-1.59, 4.55, 35.43], [-5.22, -1.74, 35.41], [-7.82, -0.84, 35.41], [-7.3, -3.54, 35.41], [-3.66, -1.44, 33.1], [-8.34, -2.34, 33.1], [-5.74, -3.24, 33.1], [-2.1, 3.06, 33.1], [-6.78, -2.04, 30.78], [-3.14, 4.25, 30.78], [-8.86, -3.84, 30.78], [-9.37, -1.14, 30.78], [-1.58, 4.56, 28.43], [-5.22, -1.74, 28.46], [-7.81, -0.84, 28.46], [-7.29, -3.53, 28.46], [-7.81, -5.03, 26.31], [-8.34, -2.33, 26.12], [-2.62, 5.76, 26.14], [-6.26, -0.53, 26.14], [-2.63, 1.56, 37.67], [-7.28, 0.66, 37.7], [-4.71, -0.23, 37.7], [-5.23, 2.44, 37.7], [-5.74, 0.96, 35.43], [-1.07, 1.86, 35.41], [-3.67, 2.76, 35.41], [-3.15, 0.06, 35.41], [-7.82, -5.04, 33.1], [-4.18, 1.26, 33.1], [-1.58, 0.36, 33.1], [-6.26, -0.54, 33.1], [-2.62, 1.56, 30.78], [-7.3, 0.66, 30.78], [-4.7, -0.24, 30.78], [-5.22, 2.46, 30.78], [-5.74, 0.96, 28.44], [-1.07, 1.86, 28.46], [-3.66, 2.76, 28.46], [-3.14, 0.07, 28.46], [-3.66, -1.43, 26.31], [-4.18, 1.26, 26.13], [-6.77, 2.16, 26.13], [-2.1, 3.07, 26.12], [-7.82, 3.36, 37.67], [-2.09, -1.14, 37.7], [-9.91, 1.57, 37.7], [-8.35, -6.56, 37.7], [-2.63, 9.95, 35.43], [-6.26, 3.66, 35.41], [-8.86, 4.55, 35.41], [-8.34, 1.86, 35.41], [-4.7, 3.96, 33.1], [-9.37, 3.06, 33.1], [-6.78, 2.16, 33.1], [-3.14, 8.45, 33.1], [-7.82, 3.36, 30.78], [-2.1, -1.14, 30.78], [-9.89, 1.56, 30.78], [-8.34, -6.54, 30.78], [-2.62, 9.96, 28.43], [-6.26, 3.66, 28.46], [-8.85, 4.56, 28.46], [-8.33, 1.87, 28.46], [-8.85, 0.37, 26.31], [-9.38, 3.07, 26.13], [-1.58, 0.37, 26.12], [-7.3, 4.86, 26.12]], "largest_force_eV_per_A": 0.023}, "notes_on_the_results": {"warnings": ["Alone, the slab of Cs₂O has states deep in its gap, as a face that isn't fully reconstructed does. Its bare levels, the dipole and the work may therefore be far from a real surface's, and so may the line-up where the crystals hardly bond.", "The Fermi level has reached r²SCAN's own valence band, whose carriers hold it back, so the barriers are less sure. The edges are read just behind the relaxed atoms."]}, "run_times": ["structure search with the learned potential PET-MAD and D3 (159 atoms): 276 s on 16 vCPUs (AMD EPYC).", "r²SCAN+rVV10 potentials and edges of a bulk crystal in our DFT code (3 atoms): 3 s on 16 vCPUs (AMD EPYC).", "HSE06 band edges of a bulk crystal in our DFT code (3 atoms): 13 s on 16 vCPUs (Intel Xeon).", "r²SCAN+rVV10 relaxation of a slab in our DFT code, 2 runs (96 to 159 atoms): 66 to 758 s each on 16 vCPUs (Intel Xeon).", "r²SCAN+rVV10 single point of a slab in our DFT code (159 atoms): 454 s on 60 vCPUs (Intel Xeon).", "r²SCAN+rVV10 relaxation of a slab in our DFT code (63 atoms): 207 s on 16 vCPUs (Intel Xeon).", "r²SCAN+rVV10 single point of a slab in our DFT code (63 atoms): 265 s on 16 vCPUs (AMD EPYC).", "r²SCAN+rVV10 single point of a slab in our DFT code (96 atoms): 115 s on 16 vCPUs (Intel Xeon)."]}